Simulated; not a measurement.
{"series": "A film of a polar (Pca2₁) fluorite-type crystal (001), 8 cation planes thick, at the polar bulk's lattice, between Ti-ended TiN(111) electrodes, polarised upwards, with one O moved from the film's outermost layer into the electrode at the bottom face", "what_changes": "the film", "about": "These values are gathered from the members' own records, and the series may have further members that aren't given here. A pair of members is compared in the methods that have both. The methods disagree on it if two put it in opposite orders, each by more than any stated margin, and it's otherwise too close to tell if one is within that margin. Signs are counted likewise. A percentage is null where the mean size is within the margin. Agreement between methods doesn't show that they're right.", "quantities": [{"quantity": "the energy to make the defect, in eV", "methods_and_checks": ["Each is a shorted, periodic stack at 0 K, relaxed in r²SCAN+rVV10 in VASP from one domain, with interfaces that the learned potential PET-MAD proposed. The other methods are single points on that structure. The electrodes are strained onto the film, by amounts and in cells that can differ between members. An alloy is one ordered arrangement. A stack with an electrode of pure Fe, Co or Ni has collinear spin, and any other has no spin, even if it's magnetic. A defect can trade electrons with the electrodes, and a charged one is then a sheet of charge, which can cost more than a dilute one would. Against measurements of which electrode takes more oxygen from Hf₀.₅Zr₀.₅O₂, three of four pairs are in the right order, which just misses our mark. TiN rightly comes before RuO₂, Mo and Pt, but W wrongly comes after Pt, by 0.3 eV (9%). Faces of nearly the same energy can have very different barriers, and the search can miss a lower one. Between HfO₂, Hf₀.₅Zr₀.₅O₂ and ZrO₂ on one electrode, beyond the usual shift between those films, 30% of the barriers differed by over 0.25 eV (14% of their mean), and the worst by 2.5 eV, which can reverse the change on switching. So such a difference may come from the face that was found, and not from the film or electrode."], "members": [{"member": "HfO₂", "note": "There is one in 79 Å², and the emptied site is -1.4 Å above the bottom cation plane, the atom is -3.9 Å above the bottom cation plane and it has taken the site of one of the electrode's N, so the energy is that of an exchange, and not of an interstitial. Its cell has 79 Å², with an electrode strained by up to 1%. It has doubts on large moves of the atoms near its defect.", "r²SCAN+rVV10": 0.34, "PBEsol": 0.35, "LDA": 0.31, "RPBE": 0.4}, {"member": "Hf₀.₅Zr₀.₅O₂", "note": "There is one in 79 Å², and the emptied site is -1.4 Å above the bottom cation plane, the atom is -3.9 Å above the bottom cation plane and it has taken the site of one of the electrode's N, so the energy is that of an exchange, and not of an interstitial. Its cell has 79 Å², with an electrode strained by up to 1%. It has doubts on large moves of the atoms near its defect.", "r²SCAN+rVV10": 0.32, "PBEsol": 0.35, "LDA": 0.32, "RPBE": 0.36}, {"member": "ZrO₂", "note": "There is one in 80 Å², and the emptied site is 1.0 Å above the bottom cation plane, the atom is -3.9 Å above the bottom cation plane and it has taken the site of one of the electrode's N, so the energy is that of an exchange, and not of an interstitial. Its cell has 80 Å², with an electrode strained by up to 2%. It has doubts on spin, carriers that may spill into the film in r²SCAN+rVV10, a barrier that electrons in the film probably pin and large moves of the atoms near its defect.", "r²SCAN+rVV10": 0.4, "PBEsol": 0.28, "LDA": 0.19, "RPBE": 0.36}], "agreement": {"margin": 0.05, "all methods": {"on_each_member's_sign": {"agree": 3, "disagree": 0}, "on_each_pair's_order": {"agree": 0, "disagree": 2, "too_close_to_tell": 1}}, "PBEsol against r²SCAN+rVV10": {"on_each_member's_sign": {"agree": 3, "disagree": 0}, "on_each_pair's_order": {"agree": 0, "disagree": 2, "too_close_to_tell": 1}, "mean_difference": -0.0267, "mean_absolute_difference_as_percent_of_the_mean_size": 15.1, "mean_absolute_difference_in_changes_between_members_as_percent_of_their_mean_size": 187.5}, "LDA against r²SCAN+rVV10": {"on_each_member's_sign": {"agree": 3, "disagree": 0}, "on_each_pair's_order": {"agree": 0, "disagree": 2, "too_close_to_tell": 1}, "mean_difference": -0.08, "mean_absolute_difference_as_percent_of_the_mean_size": 22.6, "mean_absolute_difference_in_changes_between_members_as_percent_of_their_mean_size": 262.5}, "RPBE against r²SCAN+rVV10": {"on_each_member's_sign": {"agree": 3, "disagree": 0}, "on_each_pair's_order": {"agree": 0, "disagree": 0, "too_close_to_tell": 3}, "mean_difference": 0.02, "mean_absolute_difference_as_percent_of_the_mean_size": 13.2, "mean_absolute_difference_in_changes_between_members_as_percent_of_their_mean_size": 125.0}}}]}